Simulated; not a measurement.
{"series": "A film of wurtzite Al₀.₆₇Sc₀.₃₃N (0001), 8 cation planes thick, at the polar bulk's lattice, between two like electrodes, polarised upwards, with one N vacancy in the layer of cation plane 3", "what_changes": "both electrodes", "about": "These values are gathered from the members' own records, and the series may have further members that aren't given here. A pair of members is compared in the methods that have both. The methods disagree on it if two put it in opposite orders, each by more than any stated margin, and it's otherwise too close to tell if one is within that margin. Signs are counted likewise. A percentage is null where the mean size is within the margin. Agreement between methods doesn't show that they're right.", "quantities": [{"quantity": "the energy to make the defect, in eV, against half of N₂", "methods_and_checks": ["Each is a shorted, periodic stack at 0 K, relaxed in r²SCAN+rVV10 in VASP from one domain, with interfaces that the learned potential PET-MAD proposed. The other methods are single points on that structure. The electrodes are strained onto the film, by amounts and in cells that can differ between members. An alloy is one ordered arrangement. A stack with an electrode of pure Fe, Co or Ni has collinear spin, and any other has no spin, even if it's magnetic. A defect can trade electrons with the electrodes, and a charged one is then a sheet of charge, which can cost more than a dilute one would. These energies have no measured values to be checked against. Faces of nearly the same energy can have very different barriers, and the search can miss a lower one. Between HfO₂, Hf₀.₅Zr₀.₅O₂ and ZrO₂ on one electrode, beyond the usual shift between those films, 30% of the barriers differed by over 0.25 eV (14% of their mean), and the worst by 2.5 eV, which can reverse the change on switching. So such a difference may come from the face that was found, and not from the film or electrode."], "members": [{"member": "Al(111)", "note": "There is one in 55 Å², and the emptied site is 4.6 Å above the bottom cation plane. Its cell has 55 Å², with an electrode strained by up to 1%. It has doubts on a distorted electrode.", "r²SCAN+rVV10": 4.86, "PBEsol": 4.31, "LDA": 4.79, "RPBE": 3.69}, {"member": "Mo(110)", "note": "There is one in 83 Å², and the emptied site is 4.5 Å above the bottom cation plane. Its cell has 83 Å², with an electrode strained by up to 4%.", "r²SCAN+rVV10": 4.7, "PBEsol": 4.2, "LDA": 4.67, "RPBE": 3.57}, {"member": "Pt(111)", "note": "There is one in 55 Å², and the emptied site is 4.4 Å above the bottom cation plane. Its cell has 55 Å², with an electrode strained by up to 2%.", "r²SCAN+rVV10": 3.95, "PBEsol": 3.52, "LDA": 3.93, "RPBE": 3.03}, {"member": "Ti-ended TiN(111)", "note": "There is one in 55 Å², and the emptied site is 4.5 Å above the bottom cation plane. Its cell has 55 Å², with an electrode strained by up to 6%.", "r²SCAN+rVV10": 4.96, "PBEsol": 4.39, "LDA": 4.87, "RPBE": 3.77}], "agreement": {"margin": 0.05, "all methods": {"on_each_member's_sign": {"agree": 4, "disagree": 0}, "on_each_pair's_order": {"agree": 6, "disagree": 0}}, "PBEsol against r²SCAN+rVV10": {"on_each_member's_sign": {"agree": 4, "disagree": 0}, "on_each_pair's_order": {"agree": 6, "disagree": 0}, "mean_difference": -0.513, "mean_absolute_difference_as_percent_of_the_mean_size": 11.1, "mean_absolute_difference_in_changes_between_members_as_percent_of_their_mean_size": 14.7}, "LDA against r²SCAN+rVV10": {"on_each_member's_sign": {"agree": 4, "disagree": 0}, "on_each_pair's_order": {"agree": 6, "disagree": 0}, "mean_difference": -0.0525, "mean_absolute_difference_as_percent_of_the_mean_size": 1.1, "mean_absolute_difference_in_changes_between_members_as_percent_of_their_mean_size": 7.8}, "RPBE against r²SCAN+rVV10": {"on_each_member's_sign": {"agree": 4, "disagree": 0}, "on_each_pair's_order": {"agree": 6, "disagree": 0}, "mean_difference": -1.1, "mean_absolute_difference_as_percent_of_the_mean_size": 23.9, "mean_absolute_difference_in_changes_between_members_as_percent_of_their_mean_size": 26.6}}}]}